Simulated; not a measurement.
{"series": "The ideal strength of corundum-type crystals in tension along [2 -1 -1 0]", "what_changes": "the crystal", "about": "These values are gathered from the members' own records, and the series may have further members that aren't given here. A pair of members is compared in the methods that have both. The methods disagree on it if two put it in opposite orders, each by more than any stated margin, and it's otherwise too close to tell if one is within that margin. Signs are counted likewise. A percentage is null where the mean size is within the margin. Agreement between methods doesn't show that they're right.", "quantities": [{"quantity": "the peak stress, in GPa", "methods_and_checks": ["The ideal strength is the first peak of the true stress against the engineering strain, along a path that keeps the cell's periodicity and the symmetry that the load leaves. It is an upper bound for a crystal with no defects, and real ones usually fail far below it. Each functional followed its own path in VASP 6.6.1 (a patched build), but any value of HSE06's is an estimate from a single point. On the cases calculated so far, the main method missed its check against published measurements, most of them taken from abstracts or at second hand: the limit in tension should be at least the strength of the best whiskers, nanowires and sheets, and was 2.4 times that at the median of 31 axes. But it was over 10% below in 5, mostly fcc metals along [1 1 0], whose measurements are themselves doubtful. Over all, the order was right in 84% of the pairs whose measurements differ by over 30%."], "members": [{"member": "corundum-type Al2O3", "note": "In r²SCAN the path becomes unstable at about 13.0% strain and 40.0 GPa, which is 95% of its highest stress, by a soft phonon at Γ. Beyond that the crystal would leave this path. It may fail there, or turn into a less symmetric form that carries more, which wasn't followed.", "r2SCAN": 42.2, "PBEsol": 39.3, "RPBE": 32.7, "HSE06": 41.0}, {"member": "corundum-type Ga2O3", "note": "In r²SCAN the path becomes unstable at about 10.7% strain and 24.8 GPa, which is 97% of its highest stress, by a long elastic wave that runs along about (-0.6, 0.8, 0) in x, y and z and moves the atoms along (0, 0, 1). Beyond that the crystal would leave this path. It may fail there, or turn into a less symmetric form that carries more, which wasn't followed.", "r2SCAN": 25.5, "PBEsol": 24.3, "RPBE": 17.6, "HSE06": 24.7}], "agreement": {"margin": 0.2, "all methods": {"on_each_member's_sign": {"agree": 2, "disagree": 0}, "on_each_pair's_order": {"agree": 1, "disagree": 0}}, "PBEsol against r2SCAN": {"on_each_member's_sign": {"agree": 2, "disagree": 0}, "on_each_pair's_order": {"agree": 1, "disagree": 0}, "mean_difference": -2.05, "mean_absolute_difference_as_percent_of_the_mean_size": 6.1, "mean_absolute_difference_in_changes_between_members_as_percent_of_their_mean_size": 10.2}, "RPBE against r2SCAN": {"on_each_member's_sign": {"agree": 2, "disagree": 0}, "on_each_pair's_order": {"agree": 1, "disagree": 0}, "mean_difference": -8.7, "mean_absolute_difference_as_percent_of_the_mean_size": 25.7, "mean_absolute_difference_in_changes_between_members_as_percent_of_their_mean_size": 9.6}, "HSE06 against r2SCAN": {"on_each_member's_sign": {"agree": 2, "disagree": 0}, "on_each_pair's_order": {"agree": 1, "disagree": 0}, "mean_difference": -1.0, "mean_absolute_difference_as_percent_of_the_mean_size": 3.0, "mean_absolute_difference_in_changes_between_members_as_percent_of_their_mean_size": 2.4}}}, {"quantity": "the strain at the peak, in per cent", "methods_and_checks": ["The ideal strength is the first peak of the true stress against the engineering strain, along a path that keeps the cell's periodicity and the symmetry that the load leaves. It is an upper bound for a crystal with no defects, and real ones usually fail far below it. Each functional followed its own path in VASP 6.6.1 (a patched build), but any value of HSE06's is an estimate from a single point. On the cases calculated so far, the main method missed its check against published measurements, most of them taken from abstracts or at second hand: the limit in tension should be at least the strength of the best whiskers, nanowires and sheets, and was 2.4 times that at the median of 31 axes. But it was over 10% below in 5, mostly fcc metals along [1 1 0], whose measurements are themselves doubtful. Over all, the order was right in 84% of the pairs whose measurements differ by over 30%."], "members": [{"member": "corundum-type Al2O3", "note": "In r²SCAN the path becomes unstable at about 13.0% strain and 40.0 GPa, which is 95% of its highest stress, by a soft phonon at Γ. Beyond that the crystal would leave this path. It may fail there, or turn into a less symmetric form that carries more, which wasn't followed.", "r2SCAN": 17.5, "PBEsol": 15.0, "RPBE": 15.0}, {"member": "corundum-type Ga2O3", "note": "In r²SCAN the path becomes unstable at about 10.7% strain and 24.8 GPa, which is 97% of its highest stress, by a long elastic wave that runs along about (-0.6, 0.8, 0) in x, y and z and moves the atoms along (0, 0, 1). Beyond that the crystal would leave this path. It may fail there, or turn into a less symmetric form that carries more, which wasn't followed.", "r2SCAN": 12.1, "PBEsol": 11.9, "RPBE": 10.6}], "agreement": {"margin": 2.0, "all methods": {"on_each_member's_sign": {"agree": 2, "disagree": 0}, "on_each_pair's_order": {"agree": 1, "disagree": 0}}, "PBEsol against r2SCAN": {"on_each_member's_sign": {"agree": 2, "disagree": 0}, "on_each_pair's_order": {"agree": 1, "disagree": 0}, "mean_difference": -1.35, "mean_absolute_difference_as_percent_of_the_mean_size": 9.1, "mean_absolute_difference_in_changes_between_members_as_percent_of_their_mean_size": 42.6}, "RPBE against r2SCAN": {"on_each_member's_sign": {"agree": 2, "disagree": 0}, "on_each_pair's_order": {"agree": 1, "disagree": 0}, "mean_difference": -2.0, "mean_absolute_difference_as_percent_of_the_mean_size": 13.5, "mean_absolute_difference_in_changes_between_members_as_percent_of_their_mean_size": 18.5}}}]}